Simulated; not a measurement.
{"series": "Tensile strength of grain boundaries of Cu (fcc) with Se", "what_changes": "the boundary, and with it the coverage", "about": "These values are gathered from the members' own records, and the series may have further members that aren't given here. A pair of members is compared in the methods that have both. The methods disagree on it if two put it in opposite orders, each by more than any stated margin, and it's otherwise too close to tell if one is within that margin. Signs are counted likewise. A percentage is null where the mean size is within the margin. Agreement between methods doesn't show that they're right.", "quantities": [{"quantity": "the ideal tensile strength, in GPa", "methods_and_checks": ["Plane-wave PAW DFT in VASP 6.6.1 (our patched build, which its runs name), at 0 K, without vibrations or spin–orbit coupling. A periodic bicrystal is stretched along its boundaries' normal, with its width held at the bulk's and no shear strain, and its atoms are relaxed at each step. The strength is the highest normal stress on that path. r²SCAN, PBEsol and RPBE each have a path of their own, on their own lattice and with their own random shaking. The cell is too small for a crack or a dislocation to start locally, so this is an ideal strength, far above a real one. In our tests, other shaking and a finer k-mesh changed 15 strengths of six boundaries by a median 2%, but one by over 10% (Cu with Bi), and moved Cu's stresses before the peak by up to 9% of its strength, and Al's by about 5%. Merely rerunning an Ir boundary that rearranges changed its strength by up to 12%. Doubling the cell's narrow side lowered the strength of Mo's Σ5 (310) by 11%, and made the Σ3 (111) of Mo and W give way sooner too, but didn't change that of NiAl's Σ5 (310). A second code, our DFT code, with the unstretched cell's height and shear relaxed, gave seven r²SCAN strengths from 5% lower to 0.5% higher. This sort passed its lab check, of the sign of a guest's effect in metals, but with no margin. By the median of two or three boundaries, r²SCAN had the right sign for 36 of 37 pairs of guest and metal that mechanical tests find embrittled, and for 4 of 6 that they find strengthened. Three of those six changes are within 2% of zero, and it wrongly has Th weaken Ir by about 30%. Two more pairs had too few values. Most of the measurements are loose, and the strengths' sizes are unchecked."], "members": [{"member": "Σ5 (210)[001] symmetric tilt boundary, at 7.0 atoms per nm²", "note": "In r²SCAN, PBEsol and RPBE, the boundary with Se had parted by its highest stress, with no bond left between the grains' own atoms, so that stress is what the guest's own bonds bear across the gap, and not what the intact boundary bore. In PBEsol and RPBE, the boundary with Se has a step that didn't converge, so its highest stress is less sure.", "r²SCAN": 14.5, "PBEsol": 9.8, "RPBE": 6.2}, {"member": "Σ5 (310)[001] symmetric tilt boundary, at 4.9 atoms per nm²", "r²SCAN": 10.7, "PBEsol": 12.5, "RPBE": 7.8}, {"member": "Σ9 (221)[1-10] symmetric tilt boundary, at 2.6 atoms per nm²", "r²SCAN": 12.5, "PBEsol": 13.4, "RPBE": 9.4}], "agreement": {"margin": 0.7, "all methods": {"on_each_member's_sign": {"agree": 3, "disagree": 0}, "on_each_pair's_order": {"agree": 1, "disagree": 2}}, "PBEsol against r²SCAN": {"on_each_member's_sign": {"agree": 3, "disagree": 0}, "on_each_pair's_order": {"agree": 1, "disagree": 2}, "mean_difference": -0.667, "mean_absolute_difference_as_percent_of_the_mean_size": 19.6, "mean_absolute_difference_in_changes_between_members_as_percent_of_their_mean_size": 171.1}, "RPBE against r²SCAN": {"on_each_member's_sign": {"agree": 3, "disagree": 0}, "on_each_pair's_order": {"agree": 1, "disagree": 2}, "mean_difference": -4.77, "mean_absolute_difference_as_percent_of_the_mean_size": 37.9, "mean_absolute_difference_in_changes_between_members_as_percent_of_their_mean_size": 142.1}}}, {"quantity": "its change from that of the clean boundary, in per cent", "methods_and_checks": ["Plane-wave PAW DFT in VASP 6.6.1 (our patched build, which its runs name), at 0 K, without vibrations or spin–orbit coupling. A periodic bicrystal is stretched along its boundaries' normal, with its width held at the bulk's and no shear strain, and its atoms are relaxed at each step. The strength is the highest normal stress on that path. r²SCAN, PBEsol and RPBE each have a path of their own, on their own lattice and with their own random shaking. The cell is too small for a crack or a dislocation to start locally, so this is an ideal strength, far above a real one. In our tests, other shaking and a finer k-mesh changed 15 strengths of six boundaries by a median 2%, but one by over 10% (Cu with Bi), and moved Cu's stresses before the peak by up to 9% of its strength, and Al's by about 5%. Merely rerunning an Ir boundary that rearranges changed its strength by up to 12%. Doubling the cell's narrow side lowered the strength of Mo's Σ5 (310) by 11%, and made the Σ3 (111) of Mo and W give way sooner too, but didn't change that of NiAl's Σ5 (310). A second code, our DFT code, with the unstretched cell's height and shear relaxed, gave seven r²SCAN strengths from 5% lower to 0.5% higher. This sort passed its lab check, of the sign of a guest's effect in metals, but with no margin. By the median of two or three boundaries, r²SCAN had the right sign for 36 of 37 pairs of guest and metal that mechanical tests find embrittled, and for 4 of 6 that they find strengthened. Three of those six changes are within 2% of zero, and it wrongly has Th weaken Ir by about 30%. Two more pairs had too few values. Most of the measurements are loose, and the strengths' sizes are unchecked."], "members": [{"member": "Σ5 (210)[001] symmetric tilt boundary, at 7.0 atoms per nm²", "note": "In r²SCAN, PBEsol and RPBE, the boundary with Se had parted by its highest stress, with no bond left between the grains' own atoms, so that stress is what the guest's own bonds bear across the gap, and not what the intact boundary bore. In PBEsol and RPBE, the boundary with Se has a step that didn't converge, so its highest stress is less sure.", "r²SCAN": -24.4, "PBEsol": -54.2, "RPBE": -57.7}, {"member": "Σ5 (310)[001] symmetric tilt boundary, at 4.9 atoms per nm²", "r²SCAN": -38.9, "PBEsol": -32.5, "RPBE": -38.6}, {"member": "Σ9 (221)[1-10] symmetric tilt boundary, at 2.6 atoms per nm²", "r²SCAN": -18.6, "PBEsol": -19.4, "RPBE": -20.9}], "agreement": {"margin": 10.0, "all methods": {"on_each_member's_sign": {"agree": 3, "disagree": 0}, "on_each_pair's_order": {"agree": 1, "disagree": 1, "too_close_to_tell": 1}}, "PBEsol against r²SCAN": {"on_each_member's_sign": {"agree": 3, "disagree": 0}, "on_each_pair's_order": {"agree": 1, "disagree": 1, "too_close_to_tell": 1}, "mean_difference": -8.07, "mean_absolute_difference_as_percent_of_the_mean_size": 45.2, "mean_absolute_difference_in_changes_between_members_as_percent_of_their_mean_size": 178.3}, "RPBE against r²SCAN": {"on_each_member's_sign": {"agree": 3, "disagree": 0}, "on_each_pair's_order": {"agree": 1, "disagree": 1, "too_close_to_tell": 1}, "mean_difference": -11.8, "mean_absolute_difference_as_percent_of_the_mean_size": 43.8, "mean_absolute_difference_in_changes_between_members_as_percent_of_their_mean_size": 165.5}}}]}